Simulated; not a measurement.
{"formula": "ScSnF7", "space_group": "P2_1/c", "property": "phonon spectrum", "method": {"name": "harmonic phonons by finite displacements in r²SCAN", "program": "The DFT code for the forces and phonopy 4.13 for the interpolation, with our own scripts for the force constants and sums", "known_error": "In our tests of r²SCAN on insulators without moments, the highest optical frequency at Γ, without any longitudinal shift, was typically 1.3% from the measured one (91 crystals) and the entropy at 298 K 1.2% (62), with nine in ten within about 6 and 4%, but one soft polar mode was 30% too low."}, "notes": ["The force constants are from frozen waves at 8 distinct wavevectors, on a superlattice that is at least 10 Å across.", "The LO–TO splitting is from Born charges and ε∞ found by perturbation theory with r²SCAN.", "The sums over the modes are given whether or not the crystal survives to each temperature, and leave out anharmonicity and thermal expansion.", "An instability between the calculated wavevectors could be missed, as could a weak one to a uniform strain.", "The Debye temperature is that of a Debye spectrum with the same mean frequency, and can lie far from the usual one, which rests on the sound waves.", "The dispersion's lines are in the reciprocal axes of the conventional cell, and run from Γ up to the wave that doubles the primitive cell. A point with * is interpolated, which is least sure for the lowest branches, and can make a real mode imaginary. At ζ = 0 the longitudinal modes have their shift for that direction. Only the lowest and the highest modes are listed, and … stands for the rest.", "Wavevectors q are in the reciprocal axes of the conventional cell.", "The values leave out spin–orbit coupling.", "The remaining notes are on the crystal's structure and ground state.", "The gap of a halide in r²SCAN is typically 25 to 35% too narrow, by our tests."], "values": {"has_imaginary_modes": false, "highest_frequency_cm-1": 671, "optical_frequencies_at_gamma_cm-1": [65, 67, 71, 74, 79, 90, 90, 102, 103, 106, 116, 121, 124, 133, 134, 135, 140, 144, 145, 148, 152, 160, 160, 164, 164, 169, 175, 178, 185, 186, 188, 188, 190, 194, 203, 205, 209, 211, 214, 221, 223, 224, 225, 235, 235, 236, 237, 238, 249, 249, 254, 257, 258, 265, 269, 269, 272, 274, 279, 283, 290, 293, 296, 301, 306, 321, 323, 329, 333, 334, 342, 345, 351, 354, 367, 369, 372, 406, 410, 449, 451, 459, 465, 467, 479, 488, 491, 499, 537, 538, 538, 544, 554, 556, 566, 567, 582, 583, 598, 624, 625, 640, 651, 661, 671], "frequencies_at_zone_boundary_cm-1": {"q = (1/2, 0, 0)": [49, 51, 57, 62, 68, 69, 72, 85, 92, 96, 99, 103, 103, 107, 111, 117, 118, 126, 132, 136, 147, 148, 150, 150, 153, 160, 164, 166, 170, 171, 182, 190, 190, 191, 192, 193, 194, 194, 201, 205, 209, 213, 218, 220, 221, 230, 231, 235, 241, 243, 246, 248, 249, 257, 259, 265, 266, 270, 271, 283, 285, 286, 286, 294, 297, 297, 310, 319, 321, 325, 334, 340, 340, 345, 347, 353, 354, 358, 365, 366, 405, 412, 459, 461, 463, 465, 477, 485, 486, 486, 512, 522, 538, 539, 554, 555, 558, 558, 581, 581, 618, 623, 634, 637, 653, 654, 656, 658], "q = (0, 0, 1/2)": [51, 51, 59, 59, 69, 69, 83, 83, 90, 90, 95, 95, 107, 107, 114, 114, 120, 120, 138, 138, 143, 143, 150, 150, 155, 155, 166, 166, 176, 176, 181, 181, 184, 184, 191, 191, 206, 206, 212, 212, 217, 217, 224, 224, 230, 230, 234, 234, 240, 240, 241, 241, 255, 255, 264, 264, 266, 266, 274, 274, 280, 280, 285, 285, 290, 290, 312, 312, 326, 326, 334, 334, 343, 343, 351, 351, 369, 369, 378, 378, 408, 408, 453, 453, 465, 465, 470, 470, 479, 479, 525, 525, 544, 544, 548, 548, 562, 562, 568, 568, 615, 615, 643, 643, 649, 649, 668, 668], "q = (1/2, 0, 1/2)": [60, 60, 71, 71, 79, 79, 86, 86, 90, 90, 91, 91, 108, 108, 114, 114, 120, 120, 128, 128, 134, 134, 147, 147, 157, 157, 165, 165, 174, 174, 178, 178, 188, 188, 199, 199, 201, 201, 209, 209, 212, 212, 216, 216, 224, 224, 236, 236, 242, 242, 249, 249, 255, 255, 261, 261, 267, 267, 270, 270, 284, 284, 295, 295, 301, 301, 305, 305, 324, 324, 334, 334, 347, 347, 351, 351, 353, 353, 368, 368, 408, 408, 459, 459, 468, 468, 478, 478, 484, 484, 516, 516, 544, 544, 547, 547, 569, 569, 572, 572, 624, 624, 633, 633, 652, 652, 663, 663], "q = (1/2, 1/2, 1/2)": [65, 65, 75, 75, 96, 96, 96, 96, 105, 105, 112, 112, 120, 120, 123, 123, 130, 130, 140, 140, 158, 158, 158, 158, 166, 166, 171, 171, 175, 175, 183, 183, 186, 186, 192, 192, 203, 203, 205, 205, 210, 210, 213, 213, 221, 221, 227, 227, 231, 231, 234, 234, 252, 252, 257, 257, 260, 260, 264, 264, 271, 271, 282, 282, 294, 294, 303, 303, 330, 330, 330, 330, 347, 347, 349, 349, 383, 383, 385, 385, 432, 432, 433, 433, 467, 467, 477, 477, 519, 519, 520, 520, 546, 546, 549, 549, 563, 563, 564, 564, 618, 618, 622, 622, 644, 644, 646, 646], "q = (1/2, 1/2, 0)": [66, 66, 72, 72, 81, 81, 96, 96, 103, 103, 111, 111, 126, 126, 129, 129, 137, 137, 150, 150, 152, 152, 155, 155, 165, 165, 166, 166, 177, 177, 180, 180, 184, 184, 196, 196, 199, 199, 205, 205, 213, 213, 215, 215, 217, 217, 222, 222, 230, 230, 240, 240, 247, 247, 255, 255, 260, 260, 270, 270, 276, 276, 283, 283, 298, 298, 310, 310, 315, 315, 330, 330, 340, 340, 353, 353, 378, 378, 391, 391, 433, 433, 434, 434, 467, 467, 483, 483, 493, 493, 537, 537, 543, 543, 555, 555, 566, 566, 580, 580, 593, 593, 625, 625, 629, 629, 663, 663], "q = (0, 1/2, 1/2)": [70, 70, 83, 83, 102, 102, 102, 102, 112, 112, 118, 118, 122, 122, 129, 129, 137, 137, 139, 139, 146, 146, 147, 147, 161, 161, 164, 164, 169, 169, 182, 182, 188, 188, 196, 196, 196, 196, 201, 201, 212, 212, 217, 217, 224, 224, 224, 224, 234, 234, 236, 236, 241, 241, 256, 256, 262, 262, 262, 262, 279, 279, 284, 284, 298, 298, 311, 311, 327, 327, 331, 331, 348, 348, 349, 349, 377, 377, 381, 381, 432, 432, 432, 432, 474, 474, 476, 476, 510, 510, 513, 513, 547, 547, 548, 548, 571, 571, 571, 571, 622, 622, 624, 624, 640, 640, 642, 642], "q = (0, 1/2, 0)": [77, 77, 87, 87, 94, 94, 99, 99, 105, 105, 116, 116, 120, 120, 127, 127, 129, 129, 142, 142, 150, 150, 157, 157, 164, 164, 167, 167, 174, 174, 181, 181, 186, 186, 190, 190, 201, 201, 202, 202, 208, 208, 216, 216, 220, 220, 227, 227, 233, 233, 240, 240, 244, 244, 255, 255, 264, 264, 268, 268, 281, 281, 285, 285, 297, 297, 301, 301, 324, 324, 333, 333, 341, 341, 356, 356, 376, 376, 385, 385, 428, 428, 439, 439, 471, 471, 484, 484, 492, 492, 524, 524, 540, 540, 557, 557, 560, 560, 580, 580, 617, 617, 629, 629, 634, 634, 649, 649]}, "dispersion_cm-1": {"(ζ, 0, 0)": {"ζ = 0": [0, 0, 0, 65, 67, 71, 74, 79, 90, 90, 102, 103, 106, 117, 121, 125, 133, "…", 640, 651, 661, 664, 671], "ζ = 1/4*": [26, 31, 52, 65, 70, 70, 78, 80, 90, 92, 93, 104, 104, 113, 120, "…", 638, 647, 657, 663, 666], "ζ = 1/2": [49, 51, 57, 62, 68, 69, 72, 85, 92, 96, 99, 103, 103, 107, 111, "…", 637, 653, 654, 656, 658]}, "(0, ζ, 0)": {"ζ = 0": [0, 0, 0, 65, 67, 71, 74, 79, 90, 90, 102, 103, 106, 116, 121, 124, 133, "…", 640, 651, 656, 661, 671], "ζ = 1/4*": [45, 63, 64, 75, 84, 88, 88, 94, 95, 107, 108, 114, 115, 119, 120, "…", 633, 642, 647, 655, 657], "ζ = 1/2": [77, 77, 87, 87, 94, 94, 99, 99, 105, 105, 116, 116, 120, 120, 127, 127, 129, 129, 142, 142, 150, 150, 157, 157, 164, 164, 167, 167, 174, 174, "…", 580, 580, 617, 617, 629, 629, 634, 634, 649, 649]}, "(0, 0, ζ)": {"ζ = 0": [0, 0, 0, 65, 67, 71, 74, 79, 90, 92, 102, 103, 106, 116, 121, 125, 133, "…", 640, 651, 661, 664, 671], "ζ = 1/4*": [27, 31, 45, 61, 71, 71, 81, 84, 85, 85, 98, 100, 107, 110, 118, "…", 642, 650, 657, 665, 670], "ζ = 1/2": [51, 51, 59, 59, 69, 69, 83, 83, 90, 90, 95, 95, 107, 107, 114, 114, 120, 120, 138, 138, 143, 143, 150, 150, 155, 155, 166, 166, 176, 176, "…", 568, 568, 615, 615, 643, 643, 649, 649, 668, 668]}}, "density_of_states": {"bin_width_cm-1": 40, "percent_of_modes": [0, 4, 9, 10, 11, 12, 10, 7, 7, 3, 2, 4, 4, 5, 3, 4, 3]}, "mean_frequency_cm-1": 297, "mean_frequency_by_element_cm-1": {"Sc": 281, "Sn": 229, "F": 310}, "debye_temperature_of_the_mean_frequency_K": 570, "widest_gap_cm-1": 14, "branch_groups": [{"branches": 80, "range_cm-1": [0, 391], "kinetic_energy_percent": {"F": 74, "Sc": 14, "Sn": 13}}, {"branches": 20, "range_cm-1": [405, 583], "kinetic_energy_percent": {"F": 88}}, {"branches": 8, "range_cm-1": [593, 671], "kinetic_energy_percent": {"F": 91}}], "zero_point_energy_meV_per_atom": 55.3, "vibrational_free_energy_meV_per_atom": {"50 K": 55, "100 K": 53, "200 K": 42, "298 K": 23, "600 K": -75, "1000 K": -262}, "vibrational_entropy_J_per_K_mol_atoms": {"50 K": 1.5, "100 K": 5.9, "200 K": 15.2, "298 K": 22.8, "600 K": 38.4, "1000 K": 50.7}, "isochoric_heat_capacity_J_per_K_mol_atoms": {"50 K": 3.5, "100 K": 9.7, "200 K": 17.2, "298 K": 20.5, "600 K": 23.6, "1000 K": 24.5}, "isochoric_specific_heat_at_298_K_J_per_g_K": 0.623, "mean_on_site_force_constant_N_per_m": {"Sc": 242, "Sn": 570, "F": 140}, "rms_displacement_along_one_axis_at_298_K_Å": {"Sc": 0.074, "Sn": 0.069, "F": 0.113}, "rms_displacement_along_one_axis_at_0_K_Å": {"Sc": 0.041, "Sn": 0.032, "F": 0.064}, "rms_displacement_by_axis_at_298_K_Å": {"Sc": {"a": 0.074, "b": 0.072, "c": 0.074}, "Sn": {"a": 0.071, "b": 0.071, "c": 0.066}, "F": {"a": 0.115, "b": 0.117, "c": 0.112}}}, "structure": {"cell": {"a": 8.481, "b": 5.375, "c": 11.512, "beta": 116.64}, "sites": [["Sc", "4e", 0.1828, 0.2412, 0.266], ["Sn", "4e", 0.2701, 0.7391, 0.0436], ["F", "4e", 0.0129, 0.7471, 0.9451], ["F", "4e", 0.0255, 0.5753, 0.7352], ["F", "4e", 0.254, 0.5302, 0.1801], ["F", "4e", 0.2731, 0.0211, 0.1539], ["F", "4e", 0.2647, 0.0735, 0.4502], ["F", "4e", 0.2942, 0.546, 0.4152], ["F", "4e", 0.4732, 0.2148, 0.3615]], "relaxed_in": "r²SCAN", "starting_structure": "a guess, made by putting other elements into another crystal's structure, and relaxing or resizing it with learned potentials"}, "ground_state": {"method": "r²SCAN", "program": "dft", "energy_above_hull_meV_per_atom": 0, "magnetic_order": "none"}, "notes_on_the_results": {"notes": ["The optical frequencies at Γ are without the shift of the longitudinal modes, which takes none above the highest.", "The zone's boundary is listed only where a wave doubles the cell. The softest mode there has 44% of its kinetic energy on F, 40% on Sn and 16% on Sc, and moves the atoms mostly along b. F moves furthest."]}, "run_times": {"this_property": ["r²SCAN single point, 247 runs: from 11 s (36 atoms, 32 k-points) to 52 s (72 atoms, 16 k-points) on 16 vCPUs, summing to 1.8 h.", "r²SCAN DFPT permittivity and Born charges with their ground state (36 atoms, 24 k-points, further k-points of its own for the field's response): 22 s on 16 vCPUs (AMD EPYC).", "phonopy, phonon spectrum and thermal properties from given force constants (36 atoms): 11 s on 4 vCPUs (AMD EPYC).", "phonopy, phonon density of states from given force constants (36 atoms): 4 s on 4 vCPUs (AMD EPYC).", "phonopy, phonon dispersion from given force constants (36 atoms): 2 s on 4 vCPUs (AMD EPYC).", "Together these used 29 vCPU-hours."]}}